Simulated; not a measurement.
{"title": "Native point defects in Al3Y", "crystal": {"formula": "Al3Y", "structure": "D019", "space group": "P6_3/mmc (194)", "r²SCAN conventional cell's edges in Å, and its angles": [6.299, 6.299, 4.569, 90.0, 90.0, 120.0]}, "method": "Plane-wave PAW DFT in our DFT code, in a periodic cell of 96 sites, at the perfect crystal's lattice at 0 K, with no spin–orbit coupling or zero-point energy. The learned potential PET-MAD proposed the starting structures, and gives none of the values. Structures and vibrations are r²SCAN's, without spin, with 0.25 eV of Gaussian smearing and k-points about 0.25 Å⁻¹ apart. Energies are single points on an interpolated mesh that is three times as fine, extrapolated from 0.15 eV of smearing to none, each with a search for lower electronic and magnetic states at 0.29 Å⁻¹. PBEsol and RPBE take those structures, scaled to their own volumes of the crystal. The smooth cutoff's middle is 360 eV in r²SCAN and 360 eV in the others. Each energy is corrected to zero pressure, by r²SCAN's stress and bulk modulus. The vibrations of 2 higher forms were run separately, in 6 minutes on an H100, and aren't among its listed runs.", "lab_check": "This method missed its lab check. The main method differed from the measured values of 12 energies of vacancies' formation and migration by 12% on average; 5 elements' activation energies of self-diffusion by 3% on average; 5 elements' diffusion coefficients at high temperatures by a factor of 6.9 on average (all too low); 7 tracers' activation energies in compounds by 27% on average (5 too high); and 4 tracers' diffusion coefficients in compounds by a factor of 110 on average (all too low). Those are in Al, Co, Cu, Mo, MoSi2, Ni2Si, Ni3Al, NiAl, TiAl and W, and we found no firm value for Ru, Rh or Ir. Only the compounds' tracers were outside our limits. Compounds were taken as exactly stoichiometric, though a slight excess of one element can move their energies by more than these misses.", "our_tests": "In r²SCAN, in five or six crystals of high symmetry, cells of over twice the size moved 24 single defects' formation energies by 2% on average (0.13 eV at most), and 10 vacancies' barriers by 2% (0.08 eV). One of those cells' 9 searches for an interstitial missed its lowest form, by 0.2 eV. Denser k-points moved such energies by under 1% on average, and prefactors by up to threefold. A second search, on another potential, repeated 20 of 20 defects' barriers, and VASP's single points differed on 13 by under 1% on average (0.04 eV at most). A search can still miss a lower form or route. ", "about": "Defects are dilute and in equilibrium, which a real film may be far from at 400 °C or less. All methods take their entropies from r²SCAN's classical harmonic vibrations, with any under 1.0 THz raised to that, and with an even thermal expansion to first order. Electrons' and spins' entropies are left out. A compound's formation energies are effective ones: the slope of the Arrhenius plot of a defect's number at 300 °C, at a fixed composition, which is about zero for the defect that holds an excess. An excess of either element is held in solution, though a real crystal may shed it as another phase. Lengths are in Å, volumes in Å³, charges in e and moments in μB. Directions have three indices. Bader charges are rough, and are left out where the program found their basins unstable.", "search": "Each unlike site's vacancy or antisite was shaken, and an extra atom was tried in the holes and as dumbbells. DFT relaxed the lowest few of each. A compound's vacancy may fall lower by taking in an atom of the other element, which isn't sought here.", "supercell": [[6.2992, -10.9106, 0.0], [-6.2992, -10.9106, 0.0], [0.0, 0.0, -13.7064]], "perfect crystal, in r²SCAN": {"Al": {"mean Bader charge": -0.48, "mean Bader volume": 20.7}, "Y": {"mean Bader charge": 1.43, "mean Bader volume": 16.5}}, "sets of far-apart defects that keep the composition, eV": {"the vacancies of one formula unit": {"r²SCAN": 6.63, "PBEsol": 6.7, "RPBE": 5.92}, "one antisite of each kind": {"r²SCAN": 4.61, "PBEsol": 4.1, "RPBE": 4.03}, "Al's vacancy and interstitial": {"r²SCAN": 4.96, "PBEsol": 4.88, "RPBE": 4.49}, "Y's vacancy and interstitial": {"r²SCAN": 7.1, "PBEsol": 6.53, "RPBE": 6.27}}, "defects": [{"defect": "Al vacancy", "stoichiometric": {"effective formation energy, eV": {"r²SCAN": 1.63, "PBEsol": 1.6, "RPBE": 1.44}, "log10 of its share of the sites at 400 °C": {"r²SCAN": -11.2, "PBEsol": -10.9, "RPBE": -9.7}}, "0.2 at.% more Al": {"effective formation energy, eV": {"r²SCAN": 2.04, "PBEsol": 2.0, "RPBE": 1.8}, "log10 of its share of the sites at 400 °C": {"r²SCAN": -13.4, "PBEsol": -13.1, "RPBE": -11.6}}, "0.2 at.% more Y": {"effective formation energy, eV": {"r²SCAN": 0.88, "PBEsol": 0.97, "RPBE": 0.79}, "log10 of its share of the sites at 400 °C": {"r²SCAN": -6.9, "PBEsol": -7.6, "RPBE": -6.2}}, "r²SCAN relaxation volume": -2.2, "in r²SCAN": {"parts": [{"part": "Al vacancy", "neighbours": {"Al": "2 at 2.69, 4 at 2.75", "Y": "2 at 3.04, 2 at 3.20"}, "neighbours in the perfect cell": {"Al": "2 at 2.74, 4 at 2.78", "Y": "2 at 3.07, 2 at 3.16"}, "neighbours' mean Bader charges": {"Al": -0.5, "Y": 1.44}}]}, "structure": {"elements, in order": "Al71Y24", "positions": [[1.7916, -6.2509, -5.711], [-1.7916, -6.2507, -5.711], [3.1455, -7.0452, -7.9911], [1.353, -10.112, -7.9706], [4.928, -10.1247, -7.9949], [0.0, -9.3241, -1.1585], [1.7625, -6.2622, -1.1565], [-1.7624, -6.2623, -1.1565], [3.1455, -7.0451, -3.431], [1.3529, -10.1119, -3.4516], [4.9279, -10.1246, -3.4272], [0.0, -9.3242, -10.2635], [1.7625, -6.2622, -10.2655], [-1.7625, -6.2622, -10.2655], [3.1418, -7.0474, -12.5642], [1.3604, -10.1122, -12.5643], [4.9259, -10.1252, -12.5643], [3.1475, -14.7649, -5.711], [4.9185, -11.7081, -5.711], [1.3813, -11.637, -5.7111], [0.0, -1.5864, -7.9952], [-1.7779, -4.6658, -7.9921], [1.7779, -4.6658, -7.9921], [3.1499, -14.787, -1.1447], [4.9247, -11.7103, -1.1381], [1.365, -11.6856, -1.1641], [-0.0001, -1.5862, -3.4268], [-1.778, -4.6658, -3.4299], [1.7778, -4.6658, -3.4299], [3.1499, -14.7871, -10.2774], [4.9247, -11.7104, -10.284], [1.365, -11.6856, -10.2579], [0.0, -1.5907, -12.5643], [-1.776, -4.6743, -12.5643], [1.776, -4.6742, -12.5642], [-3.1476, -14.7653, -5.711], [-1.38, -11.6359, -5.711], [-4.9186, -11.7081, -5.711], [0.0001, -12.4848, -7.9932], [-1.7712, -15.5692, -8.0021], [1.7711, -15.569, -8.0021], [-3.15, -14.7869, -1.1447], [-1.3652, -11.6857, -1.1641], [-4.9245, -11.7104, -1.1381], [0.0, -12.4848, -3.4289], [-1.7712, -15.5691, -3.4199], [1.7711, -15.569, -3.4199], [-3.1499, -14.787, -10.2773], [-1.3652, -11.6857, -10.2579], [-4.9244, -11.7104, -10.2839], [-0.0001, -12.459, -12.5642], [-1.7851, -15.5847, -12.5642], [1.785, -15.5848, -12.5643], [-0.0001, -20.2454, -5.711], [1.769, -17.1473, -5.711], [-1.7689, -17.1474, -5.711], [-3.1455, -7.0451, -7.991], [-4.9281, -10.1248, -7.9948], [-1.353, -10.1118, -7.9706], [0.0, -20.245, -1.1401], [1.7861, -17.1629, -1.1438], [-1.7861, -17.1628, -1.1438], [-3.1455, -7.045, -3.431], [-4.9282, -10.1247, -3.4273], [-1.3532, -10.1118, -3.4514], [0.0001, -20.2451, -10.282], [1.7861, -17.1629, -10.2782], [-1.7861, -17.1629, -10.2782], [-3.1418, -7.0476, -12.5642], [-4.9257, -10.1251, -12.5642], [-1.3606, -10.1123, -12.5642], [0.0, -7.2821, -7.9605], [3.1868, -9.0967, -5.711], [0.0, -7.2821, -3.4615], [3.1496, -9.099, -1.145], [0.0, -7.2832, -12.5642], [3.1497, -9.0991, -10.2772], [3.152, -12.7288, -7.9974], [-0.0001, -3.6335, -5.711], [3.152, -12.7288, -3.4247], [-0.0001, -3.6412, -1.1413], [3.1397, -12.73, -12.5642], [0.0, -3.6412, -10.2808], [-3.1518, -12.7288, -7.9969], [-0.0002, -14.5093, -5.711], [-3.1519, -12.7287, -3.4252], [0.0, -14.5401, -1.1247], [-3.1398, -12.73, -12.5642], [0.0, -14.5401, -10.2973], [0.0, -18.1927, -7.9978], [-3.1869, -9.0967, -5.7109], [0.0, -18.1926, -3.4242], [-3.1497, -9.0991, -1.145], [0.0, -18.1907, -12.5642], [-3.1497, -9.0991, -10.277]]}}, {"defect": "Y vacancy", "stoichiometric": {"effective formation energy, eV": {"r²SCAN": 1.74, "PBEsol": 1.9, "RPBE": 1.61}, "log10 of its share of the sites at 400 °C": {"r²SCAN": -13.2, "PBEsol": -14.4, "RPBE": -12.2}}, "0.2 at.% more Al": {"effective formation energy, eV": {"r²SCAN": 0.52, "PBEsol": 0.7, "RPBE": 0.53}, "log10 of its share of the sites at 400 °C": {"r²SCAN": -6.4, "PBEsol": -7.7, "RPBE": -6.5}}, "0.2 at.% more Y": {"effective formation energy, eV": {"r²SCAN": 3.98, "PBEsol": 3.78, "RPBE": 3.56}, "log10 of its share of the sites at 400 °C": {"r²SCAN": -25.9, "PBEsol": -24.4, "RPBE": -22.7}}, "r²SCAN relaxation volume": -10.9, "in r²SCAN": {"parts": [{"part": "Y vacancy", "neighbours": {"Al": "6 at 2.88, 6 at 3.02"}, "neighbours in the perfect cell": {"Al": "6 at 3.07, 6 at 3.16"}, "neighbours' mean Bader charges": {"Al": -0.3}}]}, "structure": {"elements, in order": "Al72Y23", "positions": [[-0.0005, -9.1123, -5.7749], [1.5922, -6.3548, -5.7749], [-1.5917, -6.3547, -5.7752], [3.0183, -7.1155, -7.9951], [1.3719, -9.9667, -7.9951], [4.9272, -10.1185, -7.9952], [-0.0002, -9.3855, -1.1422], [1.8288, -6.218, -1.1422], [-1.8281, -6.2182, -1.1422], [3.142, -7.0265, -3.438], [1.3567, -10.1184, -3.438], [4.9352, -10.1232, -3.4157], [-0.0003, -9.1121, -10.2158], [1.5919, -6.3543, -10.2158], [-1.5919, -6.3543, -10.2161], [3.1417, -7.0268, -12.5526], [1.3568, -10.1182, -12.5527], [4.935, -10.1227, -12.575], [3.2053, -14.8262, -5.7309], [4.9306, -11.7005, -5.717], [1.3611, -11.6332, -5.7309], [-0.0004, -1.5833, -7.9955], [-1.6455, -4.739, -7.9956], [1.6459, -4.7386, -7.9956], [3.1318, -14.7636, -1.142], [4.915, -11.7093, -1.1421], [1.3786, -11.7279, -1.1422], [-0.0003, -1.5747, -3.4156], [-1.784, -4.6766, -3.4379], [1.7847, -4.6766, -3.4381], [3.2051, -14.8257, -10.2597], [4.9303, -11.7001, -10.2735], [1.3613, -11.6332, -10.2595], [-0.0005, -1.5737, -12.5752], [-1.7845, -4.6765, -12.5529], [1.7851, -4.6767, -12.5528], [-3.2045, -14.8258, -5.7311], [-1.3617, -11.6332, -5.7312], [-4.9315, -11.7004, -5.7172], [-0.0001, -12.3984, -7.9953], [-1.861, -15.6219, -7.9953], [1.8617, -15.6222, -7.9953], [-3.131, -14.7635, -1.1422], [-1.3785, -11.7279, -1.1424], [-4.9157, -11.7093, -1.1423], [0.0, -12.4961, -3.4462], [-1.7766, -15.5732, -3.4461], [1.7773, -15.5734, -3.4461], [-3.2048, -14.8259, -10.2597], [-1.3614, -11.6329, -10.2598], [-4.9312, -11.7002, -10.2739], [0.0, -12.4959, -12.5446], [-1.7765, -15.5732, -12.5446], [1.7771, -15.5733, -12.5446], [-0.0006, -20.2409, -5.7171], [1.8433, -17.1838, -5.7311], [-1.8432, -17.1839, -5.7309], [-3.018, -7.116, -7.9955], [-4.9282, -10.1185, -7.9956], [-1.3728, -9.9667, -7.9955], [-0.0004, -20.223, -1.1422], [1.7532, -17.1512, -1.1422], [-1.7525, -17.1512, -1.142], [-3.1411, -7.0265, -3.4383], [-4.9362, -10.1233, -3.4158], [-1.357, -10.118, -3.4383], [-0.0005, -20.241, -10.2737], [1.8436, -17.1834, -10.2597], [-1.8433, -17.1836, -10.2597], [-3.1411, -7.0268, -12.5529], [-4.9359, -10.1229, -12.5754], [-1.357, -10.1179, -12.5528], [3.1796, -9.1098, -5.6737], [0.0003, -7.274, -3.321], [3.1357, -9.0842, -1.1423], [0.0003, -7.2739, -12.6697], [3.1792, -9.1094, -10.3163], [3.1419, -12.7336, -7.9948], [0.0005, -3.6017, -5.6743], [3.146, -12.7315, -3.4582], [0.0004, -3.6524, -1.1418], [3.1457, -12.7311, -12.5323], [0.0001, -3.601, -10.3173], [-3.1423, -12.7334, -7.9955], [0.0004, -14.5478, -5.7699], [-3.1461, -12.7312, -3.4586], [0.0003, -14.5476, -1.1422], [-3.146, -12.731, -12.5324], [0.0001, -14.5475, -10.2206], [0.0, -18.1753, -7.9957], [-3.1806, -9.1098, -5.6742], [0.0003, -18.1798, -3.4582], [-3.1362, -9.0844, -1.1428], [0.0002, -18.1798, -12.5323], [-3.1804, -9.1096, -10.3172]]}}, {"defect": "Al on Y's site", "stoichiometric": {"effective formation energy, eV": {"r²SCAN": 1.63, "PBEsol": 1.6, "RPBE": 1.44}, "log10 of its share of the sites at 400 °C": {"r²SCAN": -11.8, "PBEsol": -11.5, "RPBE": -10.3}}, "0.2 at.% more Al": {"effective formation energy, eV": {"r²SCAN": 0.0, "PBEsol": 0.0, "RPBE": 0.0}, "log10 of its share of the sites at 400 °C": {"r²SCAN": -2.7, "PBEsol": -2.7, "RPBE": -2.7}}, "0.2 at.% more Y": {"effective formation energy, eV": {"r²SCAN": 4.61, "PBEsol": 4.1, "RPBE": 4.03}, "log10 of its share of the sites at 400 °C": {"r²SCAN": -28.7, "PBEsol": -24.9, "RPBE": -24.4}}, "r²SCAN relaxation volume": -10.3, "in r²SCAN": {"parts": [{"part": "Al on Y's site", "neighbours": {"Al": "6 at 2.90, 6 at 3.04"}, "Bader charge": 0.19, "Bader volume": 17.7}]}, "structure": {"elements, in order": "Al73Y23", "positions": [[-0.0003, -9.1093, -5.7498], [1.5914, -6.3551, -5.7495], [-1.5897, -6.3565, -5.7503], [3.0357, -7.1193, -7.9954], [1.3833, -9.9787, -7.9954], [4.9273, -10.1187, -7.9953], [-0.0004, -9.3999, -1.1423], [1.8417, -6.2103, -1.1424], [-1.8415, -6.2108, -1.1422], [3.1466, -7.0305, -3.4317], [1.3624, -10.1197, -3.4319], [4.9341, -10.1229, -3.4175], [-0.0006, -9.1118, -10.2417], [1.5929, -6.3544, -10.2422], [-1.5911, -6.3558, -10.2416], [3.1464, -7.0306, -12.5591], [1.362, -10.12, -12.5591], [4.9343, -10.123, -12.5734], [3.2061, -14.8218, -5.7263], [4.9314, -11.7003, -5.7156], [1.3654, -11.6341, -5.7263], [-0.0002, -1.5842, -7.9955], [-1.6501, -4.7234, -7.9954], [1.6511, -4.7223, -7.9953], [3.1236, -14.7573, -1.1423], [4.9187, -11.7075, -1.1423], [1.38, -11.7376, -1.1422], [-0.0005, -1.5762, -3.4175], [-1.7833, -4.6707, -3.432], [1.7835, -4.6701, -3.4318], [3.2062, -14.8214, -10.2643], [4.9314, -11.7006, -10.2752], [1.3655, -11.6347, -10.2645], [-0.0005, -1.576, -12.5732], [-1.7836, -4.6707, -12.559], [1.7841, -4.6703, -12.5594], [-3.2051, -14.8205, -5.726], [-1.3662, -11.634, -5.7262], [-4.9323, -11.7001, -5.7154], [-0.001, -12.3793, -7.9954], [-1.8763, -15.6306, -7.9952], [1.8776, -15.6324, -7.9952], [-3.123, -14.757, -1.1423], [-1.3801, -11.7375, -1.1423], [-4.92, -11.7073, -1.1422], [-0.0002, -12.4987, -3.4458], [-1.7738, -15.5713, -3.4457], [1.7744, -15.5721, -3.4459], [-3.2049, -14.8207, -10.2647], [-1.3661, -11.6341, -10.2646], [-4.9322, -11.7003, -10.2754], [-0.0005, -12.4987, -12.545], [-1.7734, -15.5715, -12.5451], [1.7744, -15.5722, -12.5449], [-0.0002, -20.2423, -5.7155], [1.8401, -17.1875, -5.7263], [-1.8391, -17.1865, -5.7261], [-3.0324, -7.1222, -7.9953], [-4.9271, -10.1183, -7.9954], [-1.3851, -9.9759, -7.9953], [-0.0005, -20.228, -1.1422], [1.7435, -17.1475, -1.1422], [-1.7428, -17.1473, -1.1422], [-3.1458, -7.0306, -3.4318], [-4.9354, -10.1231, -3.4174], [-1.3626, -10.1195, -3.4317], [-0.0002, -20.2427, -10.2753], [1.8405, -17.1871, -10.2644], [-1.8389, -17.1862, -10.2647], [-3.1456, -7.0311, -12.5593], [-4.9351, -10.1229, -12.5737], [-1.363, -10.1195, -12.5594], [0.0041, -7.2727, -7.9981], [3.1784, -9.1086, -5.6723], [0.0004, -7.2734, -3.2882], [3.1361, -9.0844, -1.1422], [0.0003, -7.2736, -12.7029], [3.1783, -9.1088, -10.3186], [3.1472, -12.7304, -7.9951], [0.0003, -3.6037, -5.6725], [3.147, -12.7306, -3.4548], [-0.0001, -3.6521, -1.142], [3.1468, -12.7305, -12.5361], [0.0004, -3.6042, -10.3185], [-3.1479, -12.7297, -7.9952], [0.0007, -14.5473, -5.7752], [-3.1475, -12.73, -3.4545], [0.0004, -14.5473, -1.1423], [-3.1475, -12.73, -12.5364], [0.0009, -14.5472, -10.2151], [0.0002, -18.1824, -7.9956], [-3.1789, -9.1093, -5.6712], [0.0002, -18.1818, -3.4545], [-3.137, -9.0846, -1.1426], [0.0003, -18.1818, -12.5361], [-3.1792, -9.1093, -10.3197]]}}, {"defect": "Y on Al's site", "stoichiometric": {"effective formation energy, eV": {"r²SCAN": 2.98, "PBEsol": 2.5, "RPBE": 2.59}, "log10 of its share of the sites at 400 °C": {"r²SCAN": -19.7, "PBEsol": -16.1, "RPBE": -16.8}}, "0.2 at.% more Al": {"effective formation energy, eV": {"r²SCAN": 4.61, "PBEsol": 4.1, "RPBE": 4.03}, "log10 of its share of the sites at 400 °C": {"r²SCAN": -28.7, "PBEsol": -24.9, "RPBE": -24.4}}, "0.2 at.% more Y": {"effective formation energy, eV": {"r²SCAN": 0.0, "PBEsol": 0.0, "RPBE": 0.0}, "log10 of its share of the sites at 400 °C": {"r²SCAN": -2.7, "PBEsol": -2.7, "RPBE": -2.7}}, "r²SCAN relaxation volume": 15.7, "in r²SCAN": {"parts": [{"part": "Y on Al's site", "neighbours": {"Al": "4 at 2.97, 2 at 3.06, 2 at 3.18", "Y": "2 at 3.04, 2 at 3.28"}, "Bader charge": 1.13, "Bader volume": 17.1}]}, "structure": {"elements, in order": "Al71Y25", "positions": [[1.7523, -6.2638, -5.7111], [-1.7523, -6.2637, -5.7111], [3.1486, -7.0422, -8.0061], [1.4029, -10.1045, -8.0372], [4.9294, -10.1523, -8.0207], [-0.0001, -9.3341, -1.0918], [1.8363, -6.2248, -1.1074], [-1.8363, -6.2248, -1.1075], [3.1485, -7.0422, -3.4161], [1.4029, -10.1044, -3.3849], [4.9294, -10.1523, -3.4014], [0.0, -9.3343, -10.3302], [1.8364, -6.2248, -10.3146], [-1.8364, -6.2248, -10.3146], [3.1826, -7.0204, -12.5642], [1.3717, -10.1188, -12.5643], [4.9314, -10.1385, -12.5642], [3.162, -14.7892, -5.711], [4.9183, -11.7431, -5.711], [1.3807, -11.649, -5.711], [0.0, -1.6109, -8.0066], [-1.7916, -4.6555, -8.0039], [1.7916, -4.6555, -8.0039], [3.1224, -14.7677, -1.1372], [4.9235, -11.7258, -1.1348], [1.3676, -11.6957, -1.1553], [0.0, -1.6109, -3.4155], [-1.7915, -4.6555, -3.4182], [1.7915, -4.6555, -3.4182], [3.1224, -14.7677, -10.2849], [4.9235, -11.7259, -10.2873], [1.3676, -11.6959, -10.2668], [0.0, -1.6053, -12.5643], [-1.8123, -4.6392, -12.5643], [1.8122, -4.6392, -12.5643], [-3.1621, -14.7891, -5.711], [-1.3808, -11.649, -5.711], [-4.9184, -11.7432, -5.711], [0.0, -12.4689, -7.9648], [-1.7651, -15.5718, -7.9995], [1.7651, -15.5718, -7.9995], [-3.1225, -14.7677, -1.1372], [-1.3677, -11.6957, -1.1553], [-4.9236, -11.7259, -1.1348], [-0.0001, -12.4688, -3.4573], [-1.7652, -15.5719, -3.4225], [1.7652, -15.5719, -3.4225], [-3.1224, -14.7677, -10.2849], [-1.3677, -11.6958, -10.2668], [-4.9235, -11.7259, -10.2873], [0.0, -12.4801, -12.5643], [-1.7424, -15.5558, -12.5643], [1.7424, -15.5558, -12.5643], [0.0, -20.2906, -5.711], [1.7973, -17.1607, -5.7111], [-1.7973, -17.1607, -5.711], [-3.1485, -7.0423, -8.006], [-4.9294, -10.1523, -8.0207], [-1.4029, -10.1045, -8.0371], [0.0, -20.2555, -1.1387], [1.7422, -17.1485, -1.1419], [-1.7422, -17.1485, -1.1419], [-3.1485, -7.0422, -3.4161], [-4.9294, -10.1523, -3.4014], [-1.403, -10.1044, -3.3848], [0.0, -20.2556, -10.2834], [1.7421, -17.1485, -10.2802], [-1.7421, -17.1485, -10.2802], [-3.1826, -7.0204, -12.5642], [-4.9315, -10.1385, -12.5643], [-1.3719, -10.1188, -12.5643], [0.0, -7.176, -8.2056], [3.2776, -9.1069, -5.7111], [0.0, -7.176, -3.2164], [3.1675, -9.0853, -1.1122], [0.0, -7.2477, -12.5642], [3.1675, -9.0854, -10.3099], [3.1504, -12.7507, -7.9967], [0.0, -3.6408, -5.7111], [3.1504, -12.7507, -3.4254], [0.0, -3.6643, -1.1287], [3.1343, -12.7192, -12.5644], [0.0, -3.6643, -10.2934], [-3.1505, -12.7507, -7.9967], [0.0, -14.5413, -5.711], [-3.1505, -12.7507, -3.4253], [0.0, -14.5232, -1.149], [-3.1344, -12.7192, -12.5643], [0.0, -14.5232, -10.2731], [0.0, -18.2083, -7.9802], [-3.2776, -9.1069, -5.7109], [0.0, -18.2082, -3.4418], [-3.1676, -9.0853, -1.1122], [0.0, -18.2039, -12.5642], [-3.1675, -9.0853, -10.3098], [0.0, -8.9131, -5.711]]}}, {"defect": "Al interstitial", "stoichiometric": {"effective formation energy, eV": {"r²SCAN": 3.33, "PBEsol": 3.29, "RPBE": 3.05}, "log10 of its share of the sites at 400 °C": {"r²SCAN": -22.2, "PBEsol": -21.9, "RPBE": -20.1}}, "0.2 at.% more Al": {"effective formation energy, eV": {"r²SCAN": 2.92, "PBEsol": 2.89, "RPBE": 2.69}, "log10 of its share of the sites at 400 °C": {"r²SCAN": -20.0, "PBEsol": -19.7, "RPBE": -18.2}}, "0.2 at.% more Y": {"effective formation energy, eV": {"r²SCAN": 4.08, "PBEsol": 3.91, "RPBE": 3.7}, "log10 of its share of the sites at 400 °C": {"r²SCAN": -26.5, "PBEsol": -25.3, "RPBE": -23.6}}, "r²SCAN relaxation volume": 28.6, "in r²SCAN": {"parts": [{"part": "Al interstitial", "neighbours": {"Al": "3 at 2.40", "Y": "2 at 2.65"}}]}, "structure": {"elements, in order": "Al73Y24", "positions": [[-0.0006, -9.6747, -5.7105], [2.0819, -6.0717, -5.7103], [-2.0826, -6.0721, -5.7104], [3.1825, -7.0259, -8.0466], [1.3763, -10.153, -8.0462], [4.9226, -10.1161, -7.9929], [-0.0004, -9.4243, -1.068], [1.8623, -6.1982, -1.0683], [-1.8629, -6.1984, -1.0679], [3.1825, -7.0259, -3.3747], [1.3763, -10.1528, -3.3755], [4.9226, -10.1161, -3.4291], [-0.0003, -9.4231, -10.3526], [1.8612, -6.1989, -10.3524], [-1.8618, -6.1991, -10.3526], [3.1841, -7.0416, -12.5637], [1.3912, -10.1472, -12.5637], [4.9279, -10.119, -12.5642], [3.0931, -14.6639, -5.7114], [4.9173, -11.7081, -5.7111], [1.4446, -11.809, -5.7114], [-0.0005, -1.5893, -7.9929], [-1.8058, -4.642, -8.0463], [1.8054, -4.6414, -8.0465], [3.1162, -14.7567, -1.1233], [4.9331, -11.6993, -1.1357], [1.3767, -11.7436, -1.1234], [-0.0005, -1.5891, -3.4289], [-1.8057, -4.6421, -3.3753], [1.8055, -4.6413, -3.3747], [3.1164, -14.7569, -10.2994], [4.933, -11.6993, -10.2863], [1.3766, -11.7435, -10.2994], [-0.0002, -1.5832, -12.5641], [-1.793, -4.6321, -12.5637], [1.793, -4.6318, -12.5637], [-3.0928, -14.6646, -5.7112], [-1.445, -11.8097, -5.7112], [-4.9188, -11.7079, -5.7111], [-0.0003, -12.5128, -8.0023], [-1.7616, -15.5643, -8.0022], [1.7618, -15.565, -8.0022], [-3.1167, -14.7562, -1.1232], [-1.3779, -11.7441, -1.1233], [-4.9332, -11.6994, -1.1354], [-0.0004, -12.5126, -3.4214], [-1.7615, -15.5641, -3.4213], [1.762, -15.5651, -3.4215], [-3.1168, -14.7566, -10.2992], [-1.3776, -11.7438, -10.2992], [-4.9333, -11.6994, -10.2863], [-0.0004, -12.5279, -12.5649], [-1.7486, -15.5566, -12.5649], [1.7485, -15.5573, -12.5649], [-0.0005, -20.2259, -5.7111], [1.6461, -17.1683, -5.7113], [-1.6473, -17.1674, -5.7113], [-3.1827, -7.0261, -8.0465], [-4.9237, -10.1161, -7.993], [-1.3769, -10.153, -8.0464], [-0.0002, -20.2438, -1.1354], [1.7388, -17.142, -1.1232], [-1.7396, -17.1416, -1.123], [-3.1827, -7.0261, -3.3749], [-4.9239, -10.1162, -3.4288], [-1.3768, -10.1531, -3.375], [-0.0002, -20.2439, -10.2866], [1.7391, -17.1419, -10.2995], [-1.74, -17.1416, -10.2996], [-3.1849, -7.0423, -12.5637], [-4.9285, -10.119, -12.5641], [-1.3922, -10.1476, -12.5637], [0.0003, -7.271, -5.7089], [3.1087, -9.0681, -5.7107], [0.0001, -7.2736, -3.058], [3.146, -9.0902, -1.1334], [-0.0004, -7.2738, -12.5645], [3.1463, -9.0903, -10.2878], [3.1576, -12.7242, -8.0374], [-0.0002, -3.684, -5.7106], [3.1575, -12.7241, -3.3852], [-0.0003, -3.6407, -1.1334], [3.157, -12.7245, -12.5645], [-0.0002, -3.6404, -10.2877], [-3.1584, -12.7239, -8.0366], [0.0003, -14.5467, -5.7121], [-3.1585, -12.7239, -3.3858], [-0.0001, -14.5473, -1.1334], [-3.1576, -12.7246, -12.5642], [-0.0001, -14.5473, -10.2903], [-0.0004, -18.1943, -8.0376], [-3.1096, -9.0685, -5.7105], [-0.0005, -18.1944, -3.3849], [-3.1465, -9.0902, -1.1337], [-0.0004, -18.1932, -12.5644], [-3.1468, -9.0904, -10.2875], [-0.0001, -7.2738, -8.3603]]}}, {"defect": "Al interstitial", "stoichiometric": {"effective formation energy, eV": {"r²SCAN": 3.44, "PBEsol": 3.28, "RPBE": 3.12}, "log10 of its share of the sites at 400 °C": {"r²SCAN": -22.8, "PBEsol": -21.6, "RPBE": -20.4}}, "0.2 at.% more Al": {"effective formation energy, eV": {"r²SCAN": 3.03, "PBEsol": 2.88, "RPBE": 2.76}, "log10 of its share of the sites at 400 °C": {"r²SCAN": -20.6, "PBEsol": -19.4, "RPBE": -18.5}}, "0.2 at.% more Y": {"effective formation energy, eV": {"r²SCAN": 4.19, "PBEsol": 3.91, "RPBE": 3.77}, "log10 of its share of the sites at 400 °C": {"r²SCAN": -27.1, "PBEsol": -25.0, "RPBE": -23.9}}, "r²SCAN relaxation volume": 25.7, "in r²SCAN": {"parts": [{"part": "Al interstitial", "neighbours": {"Al": "2 at 2.36, 4 at 2.93", "Y": "1 at 2.58, 2 at 2.87"}}]}}, {"defect": "Y interstitial", "stoichiometric": {"effective formation energy, eV": {"r²SCAN": 5.36, "PBEsol": 4.63, "RPBE": 4.66}, "log10 of its share of the sites at 400 °C": {"r²SCAN": -35.7, "PBEsol": -30.3, "RPBE": -30.5}}, "0.2 at.% more Al": {"effective formation energy, eV": {"r²SCAN": 6.58, "PBEsol": 5.83, "RPBE": 5.74}, "log10 of its share of the sites at 400 °C": {"r²SCAN": -42.5, "PBEsol": -36.9, "RPBE": -36.2}}, "0.2 at.% more Y": {"effective formation energy, eV": {"r²SCAN": 3.12, "PBEsol": 2.76, "RPBE": 2.71}, "log10 of its share of the sites at 400 °C": {"r²SCAN": -23.0, "PBEsol": -20.2, "RPBE": -19.9}}, "r²SCAN relaxation volume": 40.9, "in r²SCAN": {"parts": [{"part": "Y interstitial", "neighbours": {"Al": "3 at 2.62, 6 at 2.89"}, "Bader charge": 0.8, "Bader volume": 16.3}], "dumbbell": "Y and Al share Al's site, 2.62 Å apart along about ⟨1-10⟩.", "other atoms far off any site, with that distance": [["Al", 1.04], ["Al", 1.04], ["Al", 1.04]]}, "structure": {"elements, in order": "Al72Y25", "positions": [[1.7333, -6.2242, -5.7113], [-1.7332, -6.224, -5.7113], [3.1405, -7.0329, -8.0185], [1.4102, -10.0962, -8.0951], [4.9285, -10.1299, -8.0185], [-0.0002, -9.3476, -1.0783], [1.8366, -6.2421, -1.0848], [-1.8365, -6.242, -1.0848], [3.1406, -7.0331, -3.4035], [1.4104, -10.0962, -3.327], [4.9285, -10.1298, -3.4036], [-0.0002, -9.3478, -10.344], [1.8368, -6.2419, -10.3376], [-1.8366, -6.2419, -10.3376], [3.1851, -7.0592, -12.5643], [1.3852, -10.1108, -12.5644], [4.9281, -10.078, -12.5643], [3.1922, -14.755, -5.7112], [4.9254, -11.7529, -5.7113], [2.2653, -12.2182, -5.7113], [-0.0001, -1.595, -8.0377], [-1.7684, -4.6578, -8.0376], [1.7685, -4.6578, -8.0377], [3.125, -14.8355, -1.0849], [4.9615, -11.6544, -1.0848], [1.3533, -11.692, -1.0784], [-0.0002, -1.595, -3.3848], [-1.7684, -4.6578, -3.3849], [1.7685, -4.658, -3.3848], [3.1249, -14.8354, -10.3378], [4.9615, -11.6545, -10.3377], [1.3533, -11.692, -10.344], [0.0, -1.5663, -12.5645], [-1.7932, -4.6722, -12.5645], [1.7933, -4.6722, -12.5645], [-3.192, -14.7551, -5.7112], [-2.265, -12.2187, -5.7112], [-4.9252, -11.7529, -5.7113], [-0.0002, -12.5391, -8.0951], [-1.7878, -15.5692, -8.0187], [1.788, -15.5693, -8.0186], [-3.1248, -14.8355, -1.0848], [-1.3537, -11.6921, -1.0784], [-4.9615, -11.6544, -1.0849], [-0.0003, -12.5394, -3.3272], [-1.7879, -15.5693, -3.4036], [1.788, -15.5694, -3.4037], [-3.1247, -14.8354, -10.3377], [-1.3537, -11.6921, -10.344], [-4.9614, -11.6545, -10.3376], [-0.0002, -12.5103, -12.5645], [-1.7429, -15.5947, -12.5644], [1.7429, -15.5948, -12.5645], [0.0002, -20.2753, -5.711], [1.8109, -17.139, -5.7112], [-1.8107, -17.1388, -5.7112], [-3.1404, -7.033, -8.0185], [-4.9283, -10.1299, -8.0185], [-1.4102, -10.0964, -8.0951], [-0.0001, -20.1891, -1.1386], [1.7362, -17.182, -1.1387], [-1.7361, -17.1821, -1.1386], [-3.1404, -7.033, -3.4037], [-4.9284, -10.1299, -3.4037], [-1.4103, -10.0965, -3.3271], [0.0, -20.1891, -10.2836], [1.7362, -17.182, -10.2836], [-1.736, -17.182, -10.2836], [-3.185, -7.0592, -12.5644], [-4.928, -10.0781, -12.5644], [-1.3855, -10.1108, -12.5644], [0.0, -8.2949, -5.7114], [0.0001, -7.2084, -8.2482], [3.139, -9.0985, -5.711], [0.0, -7.2084, -3.1745], [3.153, -9.0903, -1.1239], [0.0, -7.2689, -12.5643], [3.1531, -9.0903, -10.2982], [3.206, -12.7616, -8.2484], [0.0002, -3.637, -5.7113], [3.2061, -12.7616, -3.1743], [0.0001, -3.637, -1.0946], [3.1537, -12.7314, -12.5645], [0.0, -3.6369, -10.3279], [-3.2062, -12.7617, -8.248], [0.0001, -14.5351, -5.7111], [-3.2064, -12.7618, -3.1745], [0.0, -14.5515, -1.1242], [-3.1539, -12.7315, -12.5645], [0.0001, -14.5514, -10.2983], [0.0, -18.1844, -7.9655], [-3.1384, -9.0987, -5.7111], [0.0, -18.1843, -3.4567], [-3.1531, -9.0902, -1.1242], [0.0, -18.1844, -12.5643], [-3.1531, -9.0902, -10.298], [0.0002, -10.9105, -5.711]]}}, {"defect": "Y on Al's site and Al interstitial, which the Y interstitial can turn into", "stoichiometric": {"effective formation energy, eV": {"r²SCAN": 5.63, "PBEsol": 5.03, "RPBE": 4.96}, "log10 of its share of the sites at 400 °C": {"r²SCAN": -36.2, "PBEsol": -31.7, "RPBE": -31.2}}, "0.2 at.% more Al": {"effective formation energy, eV": {"r²SCAN": 6.85, "PBEsol": 6.23, "RPBE": 6.04}, "log10 of its share of the sites at 400 °C": {"r²SCAN": -43.0, "PBEsol": -38.3, "RPBE": -36.9}}, "0.2 at.% more Y": {"effective formation energy, eV": {"r²SCAN": 3.4, "PBEsol": 3.15, "RPBE": 3.02}, "log10 of its share of the sites at 400 °C": {"r²SCAN": -23.5, "PBEsol": -21.6, "RPBE": -20.6}}, "r²SCAN relaxation volume": 39.4, "in r²SCAN": {"parts": [{"part": "Y on Al's site", "neighbours": {"Al": "1 at 2.99, 2 at 3.01, 2 at 3.02, 2 at 3.05, 2 at 3.23", "Y": "1 at 3.05, 1 at 3.12, 2 at 3.35"}}, {"part": "Al interstitial", "neighbours": {"Al": "1 at 2.38, 2 at 2.48, 2 at 2.64, 2 at 2.80, 1 at 2.99", "Y": "1 at 2.99"}}], "dumbbell": "Al and Al share Al's site, 2.38 Å apart.", "the parts' distances from each other, from an antisite's lattice site": [2.82], "other atoms far off any site, with that distance": [["Al", 1.07], ["Al", 0.73], ["Al", 0.73]]}}], "run_times": ["r²SCAN relaxation of the crystal, and its stresses in each functional, in our DFT code (8 atoms): 59 s on 16 vCPUs (AMD EPYC).", "r²SCAN relaxation in our DFT code (96 atoms): 11 s on 16 vCPUs (AMD EPYC).", "r²SCAN single point, with a search for lower electronic states, in our DFT code (96 atoms): 226 s on 16 vCPUs (AMD EPYC).", "PBEsol single point, with a search for lower electronic states, in our DFT code, 9 runs (95 to 97 atoms): 11 to 21 s each on one H200.", "RPBE single point, with a search for lower electronic states, in our DFT code, 9 runs (95 to 97 atoms): 11 to 13 s each on one H200.", "r²SCAN vibrations in our DFT code, 8 runs (95 to 97 atoms): 9 to 87 s each on one H200.", "search for forms on a learned potential, 6 runs (95 to 97 atoms): 31 to 209 s each on 16 vCPUs (AMD EPYC).", "r²SCAN single points on proposed structures in our DFT code, 7 runs (95 to 97 atoms): 6 to 10 s each on one H200.", "r²SCAN relaxation in our DFT code, 11 runs (95 to 97 atoms): 7 to 15 s each on one H200.", "r²SCAN single point, with a search for lower electronic states, in our DFT code, 8 runs (95 to 97 atoms): 14 to 21 s each on one H200."]}